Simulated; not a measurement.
{"material": "P6₃/mmc GaSe(0001) on Pmn2₁ Cu₂CdSiS₄(010)", "family": "junctions of semiconductors and insulators", "design": {"substrate": "Cu2CdSiS4", "film": "GaSe P6_3/mmc", "fit": 1}, "method": "One abrupt interface between two stoichiometric slabs in vacuum, at 0 K, with the film strained to the substrate. Indices are on the axes of each space group's standard setting. Each crystal was relaxed beforehand in r²SCAN+rVV10 in VASP. The learned potential PET-MAD ranked its faces and endings, and with D3 chose the arrangement, and but for magnetic metals and some other magnets set the film's thinning and inner displacements and each slab's far face, which DFT holds as they are. r²SCAN+rVV10 in our DFT code (PAW, 480 eV, dipole correction) relaxed up to 6 Å on each side of the interface, and the same atoms of each slab alone, for up to three pairs of endings. The values are those of the pair with the highest work of separation less the cost of its two cuts, which is the potential's less what the bare slabs gain in DFT. Band edges are those of the unstrained bulk crystals in HSE06, plus any spin–orbit shift from r²SCAN in VASP, lined up by the atoms' potentials in each slab's middle, and followed to the interface along any field there.", "check_against_measurements": {"summary": "The valence offsets were compared with published measurements on 103 pairs, whatever face was measured, and the conduction offsets on 40, many of them derived from measured gaps. They were 0.91 and 0.93 eV off (root mean square). Half of the valence offsets were within 0.38 eV, but 19 missed by over 1 eV, and the worst by 3.9 eV. Sorted afterwards, those with a face that is said to be made neutral by a partly filled plane, or with a warning of a field, did no better than predicting no change, and those with a gap of over 6 eV were about 1.2 eV off. The work and the dipole are unchecked. About a fifth of the library was added after this comparison: most of its magnets, ordered alloys and semimetals, every crystal of over 24 atoms, and those with Pr, Nd or a noble gas.", "properties": {"valence offset": {"bar": "missed, with a mean error in a change of 0.92 eV, against a bar of 0.35 and 1.76 for predicting no change", "least_change_taken_as_resolved": "0.95 eV"}, "conduction offset": {"bar": "missed, with a mean error in a change of 0.70 eV, against a bar of 0.35 and 1.42 for predicting no change", "least_change_taken_as_resolved": "0.95 eV"}}}, "warnings": ["Nothing tests how far the two crystals would react in time, or whether this interface could be grown. Other faces, endings or oxygen contents can give very different values."], "substrate": {"formula": "Cu2CdSiS4", "space_group": "Pmn2_1", "lattice_lengths_A": [7.579, 6.415, 6.223], "face": "(010)", "cells_in_the_ending": 1, "outer_planes_before_relaxing": "Cu₂S₂, SiS at 0.9 Å, CdS at 1.2 Å", "on_the_relaxed_bare_face": "each element's outermost atom lies at a depth of 0.0 Å for S, 0.7 Å for Cu, 1.0 Å for Si and 1.2 Å for Cd", "hse06_gap_eV": 2.36, "r2scan_rvv10_gap_without_spin_orbit_coupling_eV": 1.44, "spin_orbit_coupling_included": true, "bare_ionisation_energy_eV": 5.95, "bare_electron_affinity_eV": 3.59}, "film": {"formula": "GaSe", "space_group": "P6_3/mmc", "lattice_lengths_A": [3.757, 3.757, 16.024], "face": "(0001)", "cells_in_the_ending": 1, "outer_planes_before_relaxing": "Se, Ga at 1.2 Å", "on_the_relaxed_bare_face": "each element's outermost atom lies at a depth of 0.0 Å for Se and 1.2 Å for Ga", "note": "The lattice lengths are the unstrained crystal's, and the bare levels the strained film's.", "hse06_gap_eV": 1.79, "r2scan_rvv10_gap_without_spin_orbit_coupling_eV": 1.41, "spin_orbit_coupling_included": true, "bare_ionisation_energy_eV": 5.4, "bare_electron_affinity_eV": 3.6}, "fit": "4 cells of GaSe(0001) on 1 of Cu₂CdSiS₄(010), with [1-100] along [001], in 47.2 Å² and 112 atoms; the film is strained by +0.9% and −4.4% in the plane and +1.1% along its normal", "values": {"valence_offset_eV": 0.41, "conduction_offset_eV": -0.15, "work_of_separation_J_per_m2": 0.27, "shortest_distance_across_A": 3.41, "interface_dipole_eV": -0.14, "alignment": "straddling (type I), with the lower conduction edge in GaSe and the higher valence edge in GaSe"}, "standard_errors": {}, "definitions": {"valence_offset_eV": "The film's valence edge less the substrate's.", "conduction_offset_eV": "The film's conduction edge less the substrate's.", "work_of_separation_J_per_m2": "The energy to part the interface into two relaxed slabs, with the film still strained.", "shortest_distance_across_A": "The shortest distance between an atom of the substrate and one of the film.", "interface_dipole_eV": "How far joining raises the film's levels against the substrate's, from where a common vacuum level puts them."}, "search": ["the learned potential PET-MAD, with D3's dispersion, relaxed 32 placings, and has a work of separation of 0.30 J/m² for this one", "Cu₂CdSiS₄ ends, before relaxing and in one cell of its face, in Cu₂S₂, SiS at 0.9 Å, CdS at 1.2 Å", "GaSe ends, before relaxing and in one cell of its face, in Se, Ga at 1.2 Å"], "other_endings": [], "bonding": "shortest distance across 3.41 Å (Se–Cu, the film's atom first); contacts within 1.17 times their covalent radii and 0.7 Å of both atoms' shortest: none", "structure": {"cell_A": [[6.223, 0.0, 0.0], [0.0, 7.579, 0.0], [0.0, 0.0, 61.44]], "symbols": "S S Cu Cu S Si Cd S S Cd Si S Cu Cu S S S S Cu Cu S Si Cd S S Cd Si S Cu Cu S S S S Cu Cu S Si Cd S S Cd Si S Cu Cu S S S S Cu Cu S Si Cd S S Cd Si S Cu Cu S S Se Ga Ga Se Se Ga Ga Se Se Ga Ga Se Se Ga Ga Se Se Ga Ga Se Se Ga Ga Se Se Ga Ga Se Se Ga Ga Se Se Ga Ga Se Se Ga Ga Se Se Ga Ga Se Se Ga Ga Se", "substrate_atoms": 64, "positions_from_the_learned_potential_A": [[0.82, 1.71, 6.95], [0.82, 5.88, 6.95], [2.9, 1.84, 7.69], [2.9, 5.73, 7.7], [4.14, 7.58, 7.7], [0.07, 0.0, 7.97], [0.12, 3.8, 8.2], [3.76, 3.79, 8.36], [0.58, 0.0, 10.08], [3.13, 0.0, 10.11], [3.16, 3.79, 10.42], [1.02, 3.79, 10.59], [0.01, 1.86, 11.27], [0.01, 5.73, 11.26], [3.96, 2.07, 11.4], [3.96, 5.52, 11.39], [0.84, 1.7, 13.42], [0.84, 5.88, 13.42], [3.11, 1.91, 13.53], [3.11, 5.67, 13.53], [4.13, 0.0, 14.26], [0.04, 0.0, 14.44], [0.02, 3.79, 14.63], [3.71, 3.79, 14.7], [0.59, 0.0, 16.51], [3.13, 0.0, 16.58], [3.15, 3.79, 16.77], [1.02, 3.79, 16.96], [6.22, 1.88, 17.69], [6.22, 5.7, 17.69], [3.95, 2.09, 17.8], [3.95, 5.49, 17.8], [0.84, 1.7, 19.83], [0.84, 5.88, 19.83], [3.11, 1.91, 19.94], [3.11, 5.67, 19.94], [4.13, 0.0, 20.67], [0.04, 0.0, 20.86], [0.02, 3.79, 21.05], [3.71, 3.79, 21.12], [0.59, 0.0, 22.93], [3.13, 0.0, 23.0], [3.15, 3.79, 23.18], [1.02, 3.79, 23.37], [6.22, 1.88, 24.1], [6.22, 5.7, 24.1], [3.95, 2.09, 24.21], [3.95, 5.49, 24.21], [0.83, 1.73, 26.25], [0.83, 5.86, 26.25], [3.1, 1.92, 26.35], [3.1, 5.66, 26.34], [4.13, 0.0, 27.03], [0.03, 0.0, 27.23], [6.22, 3.8, 27.54], [3.67, 3.79, 27.51], [0.63, 0.01, 29.3], [3.18, 0.03, 29.37], [3.17, 3.81, 29.6], [1.03, 3.8, 29.94], [6.04, 1.95, 30.02], [6.04, 5.64, 30.02], [3.92, 2.09, 30.61], [3.91, 5.53, 30.6], [0.07, 5.73, 54.49], [5.29, 0.04, 53.3], [5.3, 0.04, 50.87], [0.07, 5.73, 49.68], [5.3, 0.04, 46.39], [0.08, 5.73, 45.2], [0.09, 5.73, 42.77], [5.31, 0.04, 41.58], [0.07, 5.73, 38.28], [5.3, 0.04, 37.09], [5.3, 0.04, 34.65], [0.09, 5.73, 33.45], [0.07, 1.94, 54.49], [5.29, 3.83, 53.3], [5.3, 3.83, 50.87], [0.07, 1.94, 49.68], [5.3, 3.83, 46.39], [0.08, 1.94, 45.2], [0.09, 1.94, 42.77], [5.31, 3.83, 41.58], [0.07, 1.94, 38.28], [5.3, 3.83, 37.09], [5.3, 3.83, 34.64], [0.09, 1.93, 33.45], [3.18, 0.04, 54.49], [2.18, 1.94, 53.3], [2.18, 1.94, 50.87], [3.18, 0.04, 49.68], [2.19, 1.94, 46.39], [3.2, 0.04, 45.2], [3.2, 0.04, 42.77], [2.2, 1.94, 41.58], [3.18, 0.04, 38.28], [2.18, 1.93, 37.11], [2.18, 1.93, 34.68], [3.18, 0.04, 33.49], [3.18, 3.83, 54.49], [2.18, 5.73, 53.3], [2.18, 5.73, 50.87], [3.18, 3.83, 49.68], [2.19, 5.73, 46.39], [3.2, 3.83, 45.2], [3.2, 3.83, 42.77], [2.2, 5.73, 41.58], [3.18, 3.83, 38.28], [2.18, 5.73, 37.1], [2.18, 5.73, 34.68], [3.17, 3.83, 33.52]], "relaxed_positions_A": [[0.82, 1.71, 6.95], [0.82, 5.88, 6.95], [2.9, 1.84, 7.69], [2.9, 5.73, 7.7], [4.14, 7.58, 7.7], [0.07, 0.0, 7.97], [0.12, 3.8, 8.2], [3.76, 3.79, 8.36], [0.58, 0.0, 10.08], [3.13, 0.0, 10.11], [3.16, 3.79, 10.42], [1.02, 3.79, 10.59], [0.01, 1.86, 11.27], [0.01, 5.73, 11.26], [3.96, 2.07, 11.4], [3.96, 5.52, 11.39], [0.84, 1.7, 13.42], [0.84, 5.88, 13.42], [3.11, 1.91, 13.53], [3.11, 5.67, 13.53], [4.13, 0.0, 14.26], [0.04, 0.0, 14.44], [0.02, 3.79, 14.63], [3.71, 3.79, 14.7], [0.59, 0.0, 16.51], [3.13, 0.0, 16.58], [3.15, 3.79, 16.77], [1.02, 3.79, 16.96], [6.22, 1.88, 17.69], [6.22, 5.7, 17.69], [3.95, 2.09, 17.8], [3.95, 5.49, 17.8], [0.84, 1.7, 19.83], [0.84, 5.88, 19.83], [3.11, 1.91, 19.94], [3.11, 5.67, 19.94], [4.13, 0.0, 20.67], [0.04, 0.0, 20.86], [0.02, 3.79, 21.05], [3.71, 3.79, 21.12], [0.59, 0.0, 22.93], [3.13, 0.0, 23.0], [3.15, 3.79, 23.18], [1.02, 3.79, 23.37], [6.22, 1.88, 24.1], [6.22, 5.7, 24.1], [3.95, 2.09, 24.21], [3.95, 5.49, 24.21], [0.83, 1.72, 26.25], [0.83, 5.87, 26.25], [3.1, 1.92, 26.35], [3.1, 5.67, 26.35], [4.13, 0.0, 27.05], [0.03, 0.01, 27.24], [6.23, 3.8, 27.53], [3.68, 3.8, 27.5], [0.63, 0.01, 29.31], [3.17, 0.02, 29.39], [3.18, 3.8, 29.59], [1.03, 3.8, 29.9], [6.06, 1.96, 30.06], [6.06, 5.64, 30.06], [3.92, 2.09, 30.61], [3.92, 5.52, 30.6], [0.07, 5.72, 54.5], [5.29, 0.04, 53.31], [5.29, 0.04, 50.88], [0.07, 5.72, 49.69], [5.3, 0.04, 46.4], [0.08, 5.72, 45.21], [0.09, 5.72, 42.78], [5.31, 0.04, 41.59], [0.07, 5.72, 38.29], [5.3, 0.04, 37.1], [5.3, 0.03, 34.66], [0.09, 5.72, 33.46], [0.07, 1.93, 54.5], [5.29, 3.82, 53.31], [5.29, 3.83, 50.88], [0.07, 1.93, 49.69], [5.3, 3.83, 46.4], [0.08, 1.93, 45.21], [0.09, 1.93, 42.78], [5.31, 3.83, 41.59], [0.07, 1.93, 38.29], [5.3, 3.83, 37.1], [5.3, 3.82, 34.66], [0.08, 1.92, 33.46], [3.18, 0.04, 54.5], [2.18, 1.93, 53.31], [2.18, 1.93, 50.88], [3.18, 0.04, 49.69], [2.19, 1.93, 46.4], [3.19, 0.04, 45.21], [3.2, 0.04, 42.78], [2.19, 1.93, 41.59], [3.18, 0.04, 38.29], [2.18, 1.93, 37.12], [2.18, 1.92, 34.7], [3.17, 0.03, 33.5], [3.18, 3.83, 54.5], [2.18, 5.72, 53.31], [2.18, 5.72, 50.88], [3.18, 3.83, 49.69], [2.19, 5.72, 46.4], [3.19, 3.83, 45.21], [3.2, 3.83, 42.78], [2.19, 5.72, 41.59], [3.18, 3.83, 38.29], [2.18, 5.72, 37.12], [2.18, 5.73, 34.7], [3.16, 3.82, 33.54]], "largest_force_eV_per_A": 0.016}, "run_times": ["structure search with the learned potential PET-MAD and D3 (112 atoms): 217 s on 16 vCPUs (AMD EPYC).", "r²SCAN+rVV10 potentials and edges of a bulk crystal in our DFT code, 2 runs (8 to 16 atoms): 7 to 8 s each on 16 vCPUs (AMD EPYC, Intel Xeon).", "HSE06 band edges of a bulk crystal in our DFT code, 2 runs (8 to 16 atoms): 7 to 22 s each on 16 vCPUs (AMD EPYC).", "r²SCAN+rVV10 relaxation of a slab in our DFT code, 3 runs (48 to 112 atoms): 34 to 422 s each on 16 vCPUs (AMD EPYC, Intel Xeon).", "r²SCAN+rVV10 single point of a slab in our DFT code, 3 runs (48 to 112 atoms): 36 to 173 s each on 16 vCPUs (Intel Xeon)."]}